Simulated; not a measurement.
{"formula": "Ra2PbSe3", "space_group": "Immm", "property": "Bader charges", "method": {"name": "r²SCAN+rVV10, with Bader's analysis of the density", "program": "our DFT code", "known_error": "In our tests on over 100 crystals, our DFT code's and VASP's mean charges of an element differed by 0.01 e in the median, and by about 0.3 e at most, in perchlorates, where our DFT code's match a calculation with all the electrons."}, "notes": ["A Bader charge is not an oxidation state: in a salt it's usually smaller, and in an alloy it also counts how the atoms share the space.", "Our own script averages the atoms' charges, and gives any maximum of the density on a bond between two like atoms of a non-metal or metalloid to those atoms.", "The values leave out spin–orbit coupling.", "The remaining notes are on the crystal's structure and ground state.", "Nearly all the compounds of Ra from which the hull is built are copies of like elements' compounds, so a missing competing phase is likelier than usual.", "The gap in r²SCAN+rVV10 is typically 20 to 30% too narrow, by our tests.", "With spin–orbit coupling a gap in r²SCAN+rVV10 is usually too narrow, so it needn't be nearer the real one than the gap without."], "values": {"mean_charges_e": {"Ra": 1.46, "Pb": 0.95, "Se": -1.29}, "mean_basin_volumes_Å3": {"Ra": 32.2, "Pb": 28.8, "Se": 40.5}}, "structure": {"cell": {"a": 4.65, "b": 6.613, "c": 13.978}, "sites": [["Ra", "4i", 0, 0, 0.3328], ["Pb", "2a", 0, 0, 0], ["Se", "2d", 0.5, 0, 0.5], ["Se", "4j", 0.5, 0, 0.154]], "relaxed_in": "r²SCAN+rVV10", "starting_structure": "a guess, made by putting other elements into another crystal's structure, with its cell estimated from like compounds, by learned potentials and a fit to DFT's volumes"}, "ground_state": {"method": "r²SCAN+rVV10", "program": "our DFT code", "energy_above_hull_meV_per_atom": 35, "magnetic_order": "none"}, "run_times": {"this_property": ["Our DFT code, r²SCAN+rVV10 single point with Bader charges (6 atoms, 200 k-points): 18 s on 4 vCPUs (AMD EPYC)."]}}